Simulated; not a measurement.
{"material": "amorphous La₆₄Si₃₆ oxide", "family": "silicate, aluminate and oxynitride glasses", "design": {"Al": 0, "Mg": 0, "Sr": 0, "La": 64, "Y": 0, "Sc": 0, "Ta": 0, "Ti": 0, "nitrogen": 0}, "nominal_atomic_percent": {"La": 23.88, "Si": 13.43, "O": 62.69}, "method": "One small cell of this glass, which a learned potential quenched from the melt. r²SCAN in the DFT code relaxed the atoms without spin, in a cell whose volume the potential had set, and HSE06 was run on the result. A gap lies between a cell's highest filled and lowest empty levels at Γ, so tail and defect states count. The formation energy is from the elements' crystals and O₂ and N₂ molecules, with no correction. The quench is many orders of magnitude faster than any real melt's, and the glass has no hydrogen or pores, so a deposited film may be denser or lighter. This composition may crystallise or unmix when it is really melted.", "check_against_measurements": "None of these values has been checked against measurements.", "atoms_in_the_cell": {"La": 20, "O": 52, "Si": 11}, "shows_crystalline_order": false, "formation_energy_ev_per_atom": -3.47, "r2scan_gap_ev": 4.388, "hse06_gap_ev": 5.531, "relaxation": {"converged": true, "steps": 5, "energy_change_ev": -0.104, "largest_force_left_ev_per_angstrom": 0.068}, "structure_from_the_learned_potential": {"cubic_cell_side_angstrom": 10.805, "positions_angstrom": {"La": [[0.124, 8.001, 8.181], [9.935, 0.549, 10.2], [10.126, 0.323, 5.556], [6.623, 9.426, 7.46], [8.978, 5.085, 6.206], [8.025, 4.068, 10.8], [4.63, 6.278, 10.242], [0.977, 7.745, 4.259], [5.381, 2.672, 5.537], [1.242, 5.351, 1.485], [6.509, 10.714, 3.616], [5.357, 6.406, 4.673], [8.008, 7.992, 1.507], [0.4, 4.114, 8.812], [3.315, 9.765, 10.152], [5.168, 2.228, 9.143], [4.481, 3.521, 1.891], [3.237, 10.488, 5.545], [1.901, 3.619, 4.612], [1.886, 0.814, 2.51]], "O": [[1.18, 10.169, 4.237], [2.831, 5.035, 9.096], [1.005, 10.233, 8.765], [7.845, 9.65, 5.32], [6.915, 2.301, 7.584], [3.422, 7.553, 3.559], [8.552, 8.034, 8.543], [6.985, 10.108, 1.259], [2.078, 8.278, 6.527], [4.225, 8.311, 0.97], [5.913, 8.168, 3.036], [3.322, 0.655, 8.308], [2.196, 3.122, 2.141], [8.739, 0.814, 3.588], [5.854, 10.362, 9.577], [6.145, 7.17, 8.408], [8.828, 3.345, 2.7], [0.123, 2.078, 3.916], [9.001, 7.916, 3.571], [4.695, 8.411, 6.241], [10.798, 5.873, 7.316], [8.826, 0.406, 7.795], [3.644, 6.105, 6.755], [1.395, 10.02, 0.818], [1.331, 0.984, 6.637], [9.357, 2.693, 6.507], [0.523, 7.674, 1.955], [8.16, 5.297, 8.429], [10.319, 4.764, 0.03], [6.369, 2.409, 3.23], [7.289, 1.525, 10.637], [6.773, 4.855, 2.21], [4.049, 10.06, 3.071], [7.409, 6.523, 10.578], [7.212, 4.305, 4.774], [3.507, 5.44, 1.196], [7.626, 7.043, 5.688], [3.603, 8.025, 8.675], [1.098, 1.904, 9.259], [1.276, 7.759, 10.28], [10.022, 8.431, 5.893], [10.294, 1.469, 1.461], [4.296, 4.42, 4.26], [5.525, 0.342, 5.768], [5.568, 3.997, 10.489], [4.581, 3.796, 7.467], [0.791, 5.463, 3.797], [4.799, 0.956, 0.613], [9.826, 9.067, 0.264], [9.159, 2.67, 9.11], [2.03, 3.922, 6.908], [3.343, 1.705, 4.423]], "Si": [[0.553, 8.611, 0.649], [1.684, 0.822, 8.203], [3.494, 7.713, 7.103], [9.673, 1.928, 2.878], [3.252, 4.711, 7.577], [4.332, 8.511, 2.591], [6.276, 0.301, 0.199], [8.507, 2.027, 7.741], [7.62, 6.753, 8.937], [7.324, 3.753, 3.246], [8.59, 8.217, 5.101]]}}, "structure_relaxed_by_dft": {"cubic_cell_side_angstrom": 10.805, "positions_angstrom": {"La": [[0.143, 7.963, 8.197], [9.925, 0.539, 10.183], [10.138, 0.315, 5.527], [6.649, 9.41, 7.459], [8.936, 5.103, 6.245], [8.038, 4.077, 10.797], [4.632, 6.26, 10.249], [0.977, 7.731, 4.263], [5.367, 2.694, 5.535], [1.254, 5.368, 1.448], [6.491, 10.716, 3.622], [5.333, 6.405, 4.677], [8.033, 8.029, 1.494], [0.398, 4.071, 8.801], [3.306, 9.739, 10.162], [5.165, 2.25, 9.12], [4.483, 3.504, 1.871], [3.232, 10.492, 5.553], [1.884, 3.635, 4.601], [1.91, 0.822, 2.516]], "O": [[1.182, 10.175, 4.224], [2.805, 5.039, 9.094], [1.008, 10.188, 8.78], [7.856, 9.671, 5.32], [6.942, 2.326, 7.576], [3.438, 7.554, 3.549], [8.559, 8.027, 8.567], [6.971, 10.121, 1.246], [2.083, 8.306, 6.52], [4.259, 8.306, 0.978], [5.932, 8.165, 3.05], [3.314, 0.636, 8.322], [2.199, 3.149, 2.135], [8.743, 0.789, 3.556], [5.882, 10.371, 9.552], [6.147, 7.175, 8.408], [8.82, 3.333, 2.733], [0.117, 2.069, 3.907], [8.993, 7.918, 3.576], [4.691, 8.415, 6.253], [10.782, 5.854, 7.312], [8.838, 0.418, 7.8], [3.585, 6.115, 6.731], [1.413, 9.997, 0.842], [1.32, 0.95, 6.652], [9.388, 2.715, 6.535], [0.487, 7.678, 1.973], [8.148, 5.308, 8.466], [10.307, 4.779, 10.802], [6.358, 2.401, 3.264], [7.277, 1.544, 10.647], [6.778, 4.813, 2.181], [4.083, 10.066, 3.06], [7.399, 6.541, 10.6], [7.19, 4.337, 4.764], [3.538, 5.436, 1.202], [7.627, 7.09, 5.716], [3.585, 7.998, 8.678], [1.094, 1.853, 9.273], [1.292, 7.715, 10.319], [10.026, 8.445, 5.894], [10.287, 1.507, 1.439], [4.259, 4.428, 4.264], [5.53, 0.345, 5.761], [5.564, 4.007, 10.47], [4.603, 3.862, 7.467], [0.776, 5.468, 3.777], [4.787, 0.964, 0.58], [9.848, 9.048, 0.229], [9.167, 2.663, 9.126], [2.044, 3.884, 6.909], [3.348, 1.706, 4.41]], "Si": [[0.565, 8.598, 0.661], [1.677, 0.775, 8.213], [3.484, 7.722, 7.1], [9.672, 1.918, 2.867], [3.237, 4.718, 7.573], [4.353, 8.514, 2.594], [6.269, 0.311, 0.177], [8.524, 2.033, 7.748], [7.606, 6.768, 8.96], [7.31, 3.743, 3.254], [8.598, 8.239, 5.104]]}}, "run_times": ["a learned potential's quench at 7 K/ps in LAMMPS, 4 melts to a run, 4 runs (402 atoms): 2,637 to 2,974 s each on 4 vCPUs (AMD EPYC).", "a learned potential's quench of 6 small cells in LAMMPS (83 atoms): 194 s on 4 vCPUs (AMD EPYC).", "r²SCAN relaxation, 6 runs (78 to 83 atoms): 36 to 87 s each on 16 vCPUs (AMD EPYC, Intel Xeon).", "r²SCAN single point, 6 runs (78 to 83 atoms): 8 to 14 s each on 16 vCPUs (AMD EPYC, Intel Xeon).", "HSE06 single point, 6 runs (78 to 83 atoms): 14 to 46 s each on 16 vCPUs (AMD EPYC, Intel Xeon)."]}